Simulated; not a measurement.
{"material": "F-43m CuI(110) on P2/c ScTaO₄(110)", "family": "junctions of semiconductors and insulators", "design": {"substrate": "ScTaO4", "film": "CuI", "fit": 1}, "method": "One abrupt interface between two stoichiometric slabs in vacuum, at 0 K, with the film strained to the substrate. Indices are on the axes of each space group's standard setting. Each crystal was relaxed beforehand in r²SCAN+rVV10 in VASP. The learned potential PET-MAD ranked its faces and endings, and with D3 chose the arrangement, and but for magnetic metals and some other magnets set the film's thinning and inner displacements and each slab's far face, which DFT holds as they are. r²SCAN+rVV10 in our DFT code (PAW, 480 eV, dipole correction) relaxed up to 6 Å on each side of the interface, and the same atoms of each slab alone, for up to three pairs of endings. The values are those of the pair with the highest work of separation less the cost of its two cuts, which is the potential's less what the bare slabs gain in DFT. Band edges are those of the unstrained bulk crystals in HSE06, plus any spin–orbit shift from r²SCAN in VASP, lined up by the atoms' potentials in each slab's middle, and followed to the interface along any field there.", "check_against_measurements": {"summary": "The valence offsets were compared with published measurements on 103 pairs, whatever face was measured, and the conduction offsets on 40, many of them derived from measured gaps. They were 0.91 and 0.93 eV off (root mean square). Half of the valence offsets were within 0.38 eV, but 19 missed by over 1 eV, and the worst by 3.9 eV. Sorted afterwards, those with a face that is said to be made neutral by a partly filled plane, or with a warning of a field, did no better than predicting no change, and those with a gap of over 6 eV were about 1.2 eV off. The work and the dipole are unchecked. About a fifth of the library was added after this comparison: most of its magnets, ordered alloys and semimetals, every crystal of over 24 atoms, and those with Pr, Nd or a noble gas.", "properties": {"valence offset": {"bar": "missed, with a mean error in a change of 0.92 eV, against a bar of 0.35 and 1.76 for predicting no change", "least_change_taken_as_resolved": "0.95 eV"}, "conduction offset": {"bar": "missed, with a mean error in a change of 0.70 eV, against a bar of 0.35 and 1.42 for predicting no change", "least_change_taken_as_resolved": "0.95 eV"}}}, "known_limit": "Our DFT code often warns that a k-mesh, which is shifted off Γ, lacks the crystal's symmetry. For 107 bulk crystals with that warning, the HSE06 gaps were within 0.1 eV of VASP's. Its effect on the slabs is untested.", "warnings": ["Nothing tests how far the two crystals would react in time, or whether this interface could be grown. Other faces, endings or oxygen contents can give very different values."], "caution": "Some of these results are doubtful; see the notes after them.", "substrate": {"formula": "ScTaO4", "space_group": "P2/c", "lattice_lengths_A": [4.803, 5.675, 5.108], "face": "(110)", "cells_in_the_ending": 1, "outer_planes_before_relaxing": "ScTaO₂, O₂ at 0.8 Å, O₂ at 2.0 Å, ScTaO₂ at 2.7 Å", "on_the_relaxed_bare_face": "each element's outermost atom lies at a depth of 0.0 Å for O, 0.6 Å for Sc and 0.7 Å for Ta", "hse06_gap_eV": 5.79, "r2scan_rvv10_gap_without_spin_orbit_coupling_eV": 4.66, "spin_orbit_coupling_included": true, "bare_ionisation_energy_eV": 8.08, "bare_electron_affinity_eV": 2.29}, "film": {"formula": "CuI", "space_group": "F-43m", "lattice_lengths_A": [5.985, 5.985, 5.985], "face": "(110)", "cells_in_the_ending": 1, "outer_planes_before_relaxing": "CuI, CuI at 2.1 Å", "on_the_relaxed_bare_face": "each element's outermost atom lies at a depth of 0.0 Å for I and 1.3 Å for Cu", "note": "The lattice lengths are the unstrained crystal's, and the bare levels the strained film's.", "hse06_gap_eV": 2.56, "r2scan_rvv10_gap_without_spin_orbit_coupling_eV": 1.67, "spin_orbit_coupling_included": true, "bare_ionisation_energy_eV": 5.43, "bare_electron_affinity_eV": 2.87}, "fit": "3 cells of CuI(110) on 2 of ScTaO₄(110), with [1-1-2] along [1-10], in 76.0 Å² and 174 atoms; the film is strained by +1.7% and −1.7% in the plane and +0.2% along its normal", "values": {"valence_offset_eV": 3.11, "conduction_offset_eV": -0.13, "work_of_separation_J_per_m2": 0.33, "shortest_distance_across_A": 1.95, "interface_dipole_eV": 0.46, "alignment": "between types I and II, as the two conduction edges are nearly level"}, "standard_errors": {}, "definitions": {"valence_offset_eV": "The film's valence edge less the substrate's.", "conduction_offset_eV": "The film's conduction edge less the substrate's.", "work_of_separation_J_per_m2": "The energy to part the interface into two relaxed slabs, with the film still strained.", "shortest_distance_across_A": "The shortest distance between an atom of the substrate and one of the film.", "interface_dipole_eV": "How far joining raises the film's levels against the substrate's, from where a common vacuum level puts them."}, "search": ["the learned potential PET-MAD, with D3's dispersion, relaxed 32 placings, and has a work of separation of 0.31 J/m² for this one", "ScTaO₄ ends, before relaxing and in one cell of its face, in ScTaO₂, O₂ at 0.8 Å, O₂ at 2.0 Å, ScTaO₂ at 2.7 Å", "CuI ends, before relaxing and in one cell of its face, in CuI, CuI at 2.1 Å"], "other_endings": [], "bonding": "shortest distance across 1.95 Å (Cu–O, the film's atom first); contacts within 1.17 times their covalent radii and 0.7 Å of both atoms' shortest: Cu–O 2.6 per nm² at 1.95–2.01 Å, I–Sc 1.3 per nm² at 3.03 Å, I–Ta 1.3 per nm² at 3.50 Å", "structure": {"cell_A": [[-0.122, 7.434, 0.0], [-10.217, 0.0, 0.0], [0.0, 0.0, 51.2]], "symbols": "O O Sc Ta O O O O Ta Sc O O O O Sc Ta O O O O Ta Sc O O O O Sc Ta O O O O Ta Sc O O O O Sc Ta O O O O Sc Ta O O O O Sc Ta O O O O Ta Sc O O O O Sc Ta O O O O Ta Sc O O O O Sc Ta O O O O Ta Sc O O O O Sc Ta O O O O Ta Sc O O O O Sc Ta O O O O Sc Ta O O O O Sc Ta O O O O Ta Sc O O Cu I Cu I Cu I Cu I Cu I Cu I Cu I Cu I Cu I Cu I Cu I Cu I Cu I Cu I Cu I Cu I Cu I Cu I Cu I Cu I Cu I Cu I Cu I Cu I Cu I Cu I Cu I", "substrate_atoms": 120, "positions_from_the_learned_potential_A": [[-3.29, 4.35, 6.95], [-3.74, 0.9, 6.89], [-3.51, 6.35, 7.52], [-3.76, 2.64, 7.63], [-5.49, 3.02, 8.04], [-1.76, 6.92, 8.14], [-2.88, 2.36, 9.26], [-4.5, 6.03, 9.28], [-1.08, 6.92, 9.87], [-1.08, 3.19, 9.91], [-0.23, 1.21, 10.11], [-1.99, 5.03, 10.15], [-2.73, 7.32, 10.92], [-4.44, 3.72, 10.97], [-3.61, 1.68, 11.18], [-3.64, 5.41, 11.18], [-0.16, 6.38, 11.71], [-1.89, 2.67, 11.83], [-2.89, 5.33, 12.91], [-4.57, 1.63, 13.01], [-1.09, 2.62, 13.54], [-1.16, 6.33, 13.54], [-0.33, 4.33, 13.75], [-2.02, 0.71, 13.78], [-2.73, 2.98, 14.61], [-4.53, 6.79, 14.64], [-3.71, 4.8, 14.84], [-3.65, 1.08, 14.85], [-0.17, 2.07, 15.38], [-1.98, 5.8, 15.48], [-2.89, 1.0, 16.57], [-4.69, 4.73, 16.67], [-1.22, 5.72, 17.21], [-1.16, 2.0, 17.21], [-0.33, 0.0, 17.41], [-2.14, 3.81, 17.45], [-2.85, 6.08, 18.27], [-4.53, 2.46, 18.31], [-3.71, 0.46, 18.51], [-3.77, 4.18, 18.51], [-0.29, 5.17, 19.05], [-1.98, 1.47, 19.15], [-2.98, 4.12, 20.23], [-4.71, 0.41, 20.36], [-1.26, 5.12, 20.86], [-1.23, 1.39, 20.87], [-0.44, 3.09, 21.07], [-2.26, 6.91, 21.15], [-2.86, 1.76, 21.93], [-4.64, 5.58, 21.97], [-3.78, 3.6, 22.14], [-3.91, 7.31, 22.21], [-0.34, 0.81, 22.78], [-2.01, 4.46, 22.82], [-3.22, 7.3, 23.94], [-4.51, 3.69, 24.01], [-1.07, 4.23, 24.42], [-1.34, 0.49, 24.5], [-0.88, 6.03, 24.96], [-1.66, 2.51, 25.17], [-8.39, 4.35, 6.95], [-8.85, 0.9, 6.89], [-8.62, 6.35, 7.52], [-8.87, 2.64, 7.63], [-0.38, 3.02, 8.04], [-6.87, 6.92, 8.14], [-7.98, 2.36, 9.26], [-9.61, 6.03, 9.28], [-6.19, 6.92, 9.87], [-6.19, 3.19, 9.91], [-5.34, 1.21, 10.11], [-7.1, 5.03, 10.15], [-7.84, 7.32, 10.92], [-9.55, 3.72, 10.97], [-8.72, 1.68, 11.18], [-8.75, 5.41, 11.18], [-5.27, 6.38, 11.71], [-7.0, 2.67, 11.83], [-7.99, 5.33, 12.91], [-9.68, 1.63, 13.01], [-6.2, 2.62, 13.54], [-6.26, 6.33, 13.54], [-5.44, 4.33, 13.75], [-7.13, 0.71, 13.78], [-7.83, 2.98, 14.61], [-9.64, 6.79, 14.64], [-8.82, 4.8, 14.84], [-8.76, 1.08, 14.85], [-5.28, 2.07, 15.38], [-7.09, 5.8, 15.48], [-7.99, 1.0, 16.57], [-9.8, 4.73, 16.67], [-6.32, 5.72, 17.21], [-6.26, 2.0, 17.21], [-5.44, 0.0, 17.41], [-7.25, 3.81, 17.45], [-7.96, 6.08, 18.27], [-9.64, 2.46, 18.31], [-8.82, 0.46, 18.51], [-8.88, 4.18, 18.51], [-5.4, 5.17, 19.05], [-7.09, 1.47, 19.15], [-8.07, 4.12, 20.22], [-9.82, 0.41, 20.35], [-6.35, 5.13, 20.86], [-6.34, 1.39, 20.87], [-5.54, 3.08, 21.11], [-7.38, 6.91, 21.13], [-7.98, 1.76, 21.91], [-9.75, 5.58, 21.94], [-8.9, 3.59, 22.09], [-9.01, 7.3, 22.2], [-5.48, 0.75, 22.81], [-7.14, 4.5, 22.76], [-8.29, 7.28, 23.91], [-9.63, 3.68, 23.95], [-6.25, 4.11, 24.36], [-6.47, 0.48, 24.57], [-6.26, 5.76, 25.31], [-6.86, 2.45, 24.95], [-8.07, 1.25, 43.05], [-9.42, 3.05, 44.31], [-9.05, 4.42, 42.21], [-6.32, 4.43, 42.06], [-8.66, 0.81, 40.13], [-9.55, 3.24, 39.93], [-8.72, 4.58, 37.88], [-6.13, 4.55, 37.88], [-8.66, 0.86, 35.76], [-9.52, 3.31, 35.76], [-8.72, 4.58, 33.64], [-6.13, 4.55, 33.64], [-8.66, 0.84, 31.47], [-9.55, 3.28, 31.58], [-8.73, 4.54, 29.51], [-6.15, 4.54, 29.44], [-8.46, 1.29, 28.09], [-9.4, 3.45, 27.31], [-1.3, 3.73, 43.05], [-2.65, 5.53, 44.31], [-2.28, 6.9, 42.21], [-9.77, 6.91, 42.06], [-1.89, 3.29, 40.13], [-2.78, 5.72, 39.93], [-1.95, 7.05, 37.88], [-9.58, 7.03, 37.88], [-1.89, 3.34, 35.76], [-2.75, 5.79, 35.76], [-1.95, 7.05, 33.64], [-9.58, 7.03, 33.64], [-1.94, 3.27, 31.44], [-2.76, 5.75, 31.55], [-2.11, 6.94, 29.32], [-9.72, 6.95, 29.46], [-1.83, 3.33, 26.98], [-3.0, 5.59, 27.34], [-4.75, 6.21, 43.05], [-5.98, 0.57, 44.31], [-5.6, 1.94, 42.21], [-2.88, 1.95, 42.06], [-5.34, 5.76, 40.13], [-6.1, 0.77, 39.93], [-5.27, 2.1, 37.88], [-2.68, 2.07, 37.88], [-5.33, 5.81, 35.76], [-6.07, 0.83, 35.76], [-5.27, 2.1, 33.64], [-2.68, 2.07, 33.64], [-5.34, 5.83, 31.52], [-6.07, 0.84, 31.55], [-5.14, 2.2, 29.54], [-2.6, 2.03, 29.26], [-5.6, 5.58, 27.15], [-6.06, 0.75, 27.58]], "relaxed_positions_A": [[-3.29, 4.35, 6.95], [-3.74, 0.9, 6.89], [-3.51, 6.35, 7.52], [-3.76, 2.64, 7.63], [-5.49, 3.02, 8.04], [-1.76, 6.92, 8.14], [-2.88, 2.36, 9.26], [-4.5, 6.03, 9.28], [-1.08, 6.92, 9.87], [-1.08, 3.19, 9.91], [-0.23, 1.21, 10.11], [-1.99, 5.03, 10.15], [-2.73, 7.32, 10.92], [-4.44, 3.72, 10.97], [-3.61, 1.68, 11.18], [-3.64, 5.41, 11.18], [-0.16, 6.38, 11.71], [-1.89, 2.67, 11.83], [-2.89, 5.33, 12.91], [-4.57, 1.63, 13.01], [-1.09, 2.62, 13.54], [-1.16, 6.33, 13.54], [-0.33, 4.33, 13.75], [-2.02, 0.71, 13.78], [-2.73, 2.98, 14.61], [-4.53, 6.79, 14.64], [-3.71, 4.8, 14.84], [-3.65, 1.08, 14.85], [-0.17, 2.07, 15.38], [-1.98, 5.8, 15.48], [-2.89, 1.0, 16.57], [-4.69, 4.73, 16.67], [-1.22, 5.72, 17.21], [-1.16, 2.0, 17.21], [-0.33, 0.0, 17.41], [-2.14, 3.81, 17.45], [-2.85, 6.08, 18.27], [-4.53, 2.46, 18.31], [-3.71, 0.46, 18.51], [-3.77, 4.18, 18.51], [-0.29, 5.17, 19.05], [-1.98, 1.47, 19.15], [-2.99, 4.12, 20.23], [-4.7, 0.4, 20.35], [-1.26, 5.11, 20.87], [-1.23, 1.37, 20.88], [-0.44, 3.08, 21.06], [-2.26, 6.9, 21.14], [-2.87, 1.75, 21.92], [-4.64, 5.57, 21.97], [-3.79, 3.59, 22.15], [-3.9, 7.3, 22.2], [-0.35, 0.79, 22.76], [-2.01, 4.44, 22.83], [-3.21, 7.29, 23.92], [-4.56, 3.67, 24.0], [-1.08, 4.22, 24.44], [-1.33, 0.47, 24.52], [-0.85, 6.03, 24.95], [-1.67, 2.49, 25.17], [-8.39, 4.35, 6.95], [-8.85, 0.9, 6.89], [-8.62, 6.35, 7.52], [-8.87, 2.64, 7.63], [-0.38, 3.02, 8.04], [-6.87, 6.92, 8.14], [-7.98, 2.36, 9.26], [-9.61, 6.03, 9.28], [-6.19, 6.92, 9.87], [-6.19, 3.19, 9.91], [-5.34, 1.21, 10.11], [-7.1, 5.03, 10.15], [-7.84, 7.32, 10.92], [-9.55, 3.72, 10.97], [-8.72, 1.68, 11.18], [-8.75, 5.41, 11.18], [-5.27, 6.38, 11.71], [-7.0, 2.67, 11.83], [-7.99, 5.33, 12.91], [-9.68, 1.63, 13.01], [-6.2, 2.62, 13.54], [-6.26, 6.33, 13.54], [-5.44, 4.33, 13.75], [-7.13, 0.71, 13.78], [-7.83, 2.98, 14.61], [-9.64, 6.79, 14.64], [-8.82, 4.8, 14.84], [-8.76, 1.08, 14.85], [-5.28, 2.07, 15.38], [-7.09, 5.8, 15.48], [-7.99, 1.0, 16.57], [-9.8, 4.73, 16.67], [-6.32, 5.72, 17.21], [-6.26, 2.0, 17.21], [-5.44, 0.0, 17.41], [-7.25, 3.81, 17.45], [-7.96, 6.08, 18.27], [-9.64, 2.46, 18.31], [-8.82, 0.46, 18.51], [-8.88, 4.18, 18.51], [-5.4, 5.17, 19.05], [-7.09, 1.47, 19.15], [-8.07, 4.11, 20.21], [-9.82, 0.41, 20.34], [-6.35, 5.12, 20.87], [-6.34, 1.37, 20.88], [-5.54, 3.07, 21.1], [-7.38, 6.9, 21.12], [-7.98, 1.75, 21.9], [-9.76, 5.57, 21.93], [-8.9, 3.58, 22.09], [-9.01, 7.29, 22.19], [-5.48, 0.73, 22.79], [-7.14, 4.48, 22.77], [-8.3, 7.26, 23.9], [-9.66, 3.66, 23.93], [-6.28, 4.09, 24.38], [-6.48, 0.46, 24.58], [-6.28, 5.78, 25.28], [-6.9, 2.42, 24.93], [-8.09, 1.24, 43.03], [-9.44, 3.04, 44.29], [-9.07, 4.41, 42.19], [-6.34, 4.42, 42.04], [-8.68, 0.8, 40.11], [-9.56, 3.23, 39.91], [-8.73, 4.56, 37.86], [-6.14, 4.54, 37.86], [-8.67, 0.85, 35.74], [-9.53, 3.3, 35.74], [-8.73, 4.56, 33.62], [-6.14, 4.54, 33.62], [-8.69, 0.83, 31.46], [-9.56, 3.27, 31.56], [-8.74, 4.54, 29.5], [-6.16, 4.54, 29.4], [-8.42, 1.29, 28.03], [-9.39, 3.46, 27.28], [-1.32, 3.72, 43.03], [-2.67, 5.51, 44.29], [-2.29, 6.88, 42.19], [-9.79, 6.9, 42.04], [-1.91, 3.27, 40.11], [-2.79, 5.71, 39.91], [-1.96, 7.04, 37.86], [-9.59, 7.02, 37.86], [-1.9, 3.32, 35.74], [-2.76, 5.78, 35.74], [-1.96, 7.04, 33.62], [-9.59, 7.02, 33.62], [-1.94, 3.28, 31.44], [-2.76, 5.75, 31.51], [-2.1, 6.91, 29.29], [-9.7, 6.96, 29.4], [-1.86, 3.27, 27.01], [-2.99, 5.57, 27.28], [-4.76, 6.19, 43.03], [-5.99, 0.56, 44.29], [-5.62, 1.93, 42.19], [-2.89, 1.94, 42.04], [-5.35, 5.75, 40.11], [-6.12, 0.75, 39.91], [-5.29, 2.08, 37.86], [-2.7, 2.06, 37.86], [-5.35, 5.8, 35.74], [-6.08, 0.82, 35.74], [-5.29, 2.08, 33.62], [-2.7, 2.06, 33.62], [-5.34, 5.81, 31.5], [-6.09, 0.82, 31.54], [-5.13, 2.21, 29.59], [-2.59, 2.02, 29.25], [-5.63, 5.62, 27.12], [-5.99, 0.78, 27.55]], "largest_force_eV_per_A": 0.047}, "notes_on_the_results": {"warnings": ["Alone, the slab of CuI has rearranged, moving an atom of Cu by 1.4 Å. Its bare levels are that slab's, and the work is measured against it."]}, "run_times": ["structure search with the learned potential PET-MAD and D3 (174 atoms): 356 s on 16 vCPUs (Intel Xeon).", "r²SCAN+rVV10 potentials and edges of a bulk crystal in our DFT code, 2 runs (2 to 12 atoms): 5 to 13 s each on 16 vCPUs (AMD EPYC, Intel Xeon).", "HSE06 band edges of a bulk crystal in our DFT code, 2 runs (2 to 12 atoms): 7 to 11 s each on 16 vCPUs (AMD EPYC).", "r²SCAN+rVV10 relaxation of a slab in our DFT code, 3 runs (54 to 174 atoms): 48 to 1,824 s each on 16 vCPUs (Intel Xeon).", "r²SCAN+rVV10 single point of a slab in our DFT code, 3 runs (54 to 174 atoms): 48 to 266 s each on 16 vCPUs (AMD EPYC, Intel Xeon)."]}